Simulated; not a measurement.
{"formula": "MgPd3Sn2", "space_group": "C2/m", "property": "plasma frequency and Fermi velocity", "method": {"name": "r²SCAN", "program": "The DFT code and BoltzTraP2 26.3.1", "known_error": "In our tests on 28 metals, its plasma frequencies missed the measured ones by 13% in the median and were mostly too high, most of all in the magnets Fe and FeSn, at 1.7 and 2.6 times the measured."}, "notes": ["BoltzTraP2 interpolated the bands from 3597 irreducible k-points. The sums over the Fermi surface are at 300 K, without spin–orbit coupling. The plasma frequency is Drude's, unscreened. All electrons are taken to have one mean free path λ, which isn't calculated. Correlations that make electrons heavier are left out."], "caution": "The crystal's structure or ground state is in some doubt; see the notes after the results.", "structure": {"cell": {"a": 18.36, "b": 4.276, "c": 8.653, "beta": 94.22}, "sites": [["Mg", "2a", 0, 0, 0], ["Mg", "4i", 0.1997, 0, 0.7221], ["Pd", "2d", 0, 0.5, 0.5], ["Pd", "4i", 0.0407, 0, 0.3098], ["Pd", "4i", 0.2302, 0, 0.3972], ["Pd", "4i", 0.3044, 0, 0.0859], ["Pd", "4i", 0.4265, 0, 0.8935], ["Sn", "4i", 0.1636, 0, 0.1097], ["Sn", "4i", 0.3628, 0, 0.5801], ["Sn", "4i", 0.4392, 0, 0.2203]], "relaxed_in": "r²SCAN", "starting_structure": "a guess, made by putting other elements into a known structure and scaling its cell"}, "values": {"plasma_frequency_eV": 4.01, "rms_fermi_velocity_1e5_m_per_s": 6.46, "resistivity_times_mean_free_path_1e-16_ohm_m2": 20.6, "lowest_plasma_frequency_eV": 3.25, "highest_plasma_frequency_eV": 4.67, "resistivity_times_mean_free_path_along_best_axis_1e-16_ohm_m2": 15.2, "resistivity_times_mean_free_path_along_worst_axis_1e-16_ohm_m2": 32.3}, "ground_state": {"method": "r²SCAN", "program": "dft", "energy_above_hull_meV_per_atom": 95, "magnetic_order": "none"}, "notes_on_the_results": {"notes": ["The plasma frequency is 4.67 eV along b, 3.98 at 19° from the normal to the bc plane and 3.25 at 19° from c, with a root mean square of 4.01. On their own k-mesh, these sums have 0.28 states per eV and atom at the Fermi level.", "The resistivity times λ is 15.2 × 10⁻¹⁶ Ω m² along b, 20.6 at 14° from the normal to the bc plane and 32.3 at 14° from c, with a harmonic mean of 20.6.", "The remaining notes are on the crystal's structure and ground state.", "The crystal's relaxation moved far from the starting structure."]}, "run_times": {"this_property": ["r²SCAN single point with band energies, 14 runs (18 atoms, 162 k-points): from 33 s (bands at 168 k-points) to 1.8 min (bands at 320 k-points) on 16 vCPUs, summing to 16 min.", "BoltzTraP2, band interpolation and Boltzmann transport, 4 runs (18 atoms, 8 bands): from 4 s (69 irreducible k-points) to 9 s (1,257 irreducible k-points) on 4 vCPUs (AMD EPYC), summing to 23 s.", "BoltzTraP2, band interpolation and Boltzmann transport (18 atoms, 8 bands, 3,597 irreducible k-points): 31 s on 32 vCPUs (Intel Xeon).", "Together these used 4.6 vCPU-hours."]}}